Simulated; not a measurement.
{"property": "local vibrational modes of a defect", "host": "polar orthorhombic HfO₂", "formula": "HfO2", "defect": "C on a site of O", "symbol": "C_O", "charge": "+3", "space_group_of_the_host": "Pca2_1", "series": ["Local modes of an atom on a site of O in polar orthorhombic HfO₂", "Local modes of C_O in polar orthorhombic HfO₂, by charge", "Local modes of C_O(+3) across hosts"], "method": "Every value is calculated by DFT, and not measured, in the plane-wave PAW program VASP 6.6.1, and is in the meta-GGA r²SCAN unless it's under another method's name. The cell has 96 sites, on the lattice of r²SCAN in our DFT code, with one mean-value k-point, a cutoff of 500 eV and the PAW files C_GW_new, Hf_sv_GW and O_GW_new. Its charge has a uniform background, and its forces no correction for that. Each run began with a rough one in PBEsol, from neutral atoms, whose mismatch in charge can set off a BRMIX warning there. The form and spin that it starts from were the lowest at this charge in HSE06, in a search of many sites, shapes and spins in our DFT code, on an earlier build, in which this charge is stable for some Fermi levels. That leaves out states whose carrier spreads into the host's bands. Such a search misses a lower form in about 4% of cases. r²SCAN relaxed that start, and moved the light atom (C#1) by ±0.02 Å along three axes. The other force constants began as the perfect supercell's in r²SCAN, with guessed springs for new bonds. Those that a local mode needs were then calculated, by further moves along it, until at least 95% of it lay along calculated moves. That analysis is by our own code. To compare methods, the screened hybrid HSE06 and the GGAs PBEsol and RPBE were each set to relax the defect in that cell, and to move it there along the highest of those modes, up to three (only the highest of a degenerate set), allowing for a small change in their shape. All keep that one lattice. Each method's own would change its values. There is no dispersion term, spin–orbit coupling, temperature or zero-point expansion of the lattice.", "lab_check": "For modes of heavier atoms, r²SCAN passed a check against 45 measured lines in semiconductors, with none in an oxide. It found no mode for one. Its harmonic values of the rest were 2.0% off on average and 9% at worst, and its changes between defects in one host were 8% off, with the right sign in 269 of the 270 that were over 3%. HSE06 was about 2% off, and PBEsol and RPBE 3 to 4% too low. Over both H and heavier atoms, 45 isotope shifts were 4.6% off. Most of the measured lines were read in abstracts, reviews and tables, and no mode in a gap of the host's bands was among them.", "known_error": "In 95 defects in oxides, nitrides and other crystals with wide gaps, a cell of about twice this size changed local modes by 0.5% on average and 2.6% at most, but for one that relaxed otherwise. A 2×2×2 k-mesh changed those of about 120 defects by 0.2% on average and 3% at most. Harder PAW files at 950 eV changed 115 defects' modes by 0.5% on average and 7% at most. Moving every atom changed three defects' by at most 0.2%. A mode near a band's edge can count as local in one cell and not in another, and one can be missed if it's weakly localised, above all in a gap, or if it lies mostly on a displaced neighbour. Under 1,000 cm⁻¹ HSE06's values, which come from its forces, are now and then rough. ", "definitions": "A local mode here lies outside the perfect crystal's phonon bands (over 1% above their top, or in a gap and 2.5% clear of them), and has at least 30% of its kinetic energy on the light atoms and their neighbours. The defect's other atoms may have modes of their own, which are given apart, and only where they were calculated and lie over 2% above the bands. The point group is that of the atoms within about 3 Å of the defect, to 0.05 Å. Modes that it makes degenerate are given as one, at their mean, since the cell's shape and its k-points can split them, and can lower the point group too. Wavenumbers are harmonic unless they're called anharmonic, and are for each element's commonest isotope. Whether a mode shows in infrared absorption or Raman scattering isn't calculated. A light atom's force constants and own wavenumbers are with every other atom held, along its three principal axes, and aren't lines of a spectrum. Its quartiles are those of the wavenumbers among which its kinetic energy along that axis is shared once all atoms move. Inside the host's bands these are rough, since they rest mostly on the perfect crystal's force constants, and are no sharp lines. A small v is a vacancy.", "notes": ["In the search this charge was stable over less than 0.15 eV of Fermi levels in HSE06, so it may not occur in equilibrium."], "structure_in_r²SCAN": {"shape": "One C lies between the sites, with 2 O at 1.40 Å and 3 Hf at 2.25 to 2.74 Å. A 4-fold site of O is empty, 1.54 Å from the C.", "point_group": "C1", "atoms_Å": {"C#1": "0.000 0.000 0.000", "O#2": "0.878 1.076 0.144", "O#3": "-1.296 0.473 0.254", "Hf#4": "-1.193 -0.487 -1.842", "Hf#5": "2.015 -0.530 1.080", "Hf#6": "-0.806 2.411 1.034"}, "largest_force_left_eV/Å": 0.007}, "electrons_in_r²SCAN": {"net_spin_μB": 1, "moments_in_the_atoms'_spheres_μB": {"C#1": 0.39, "O#2": 0.06, "O#3": 0.06, "Hf#4": 0.11, "Hf#5": 0.07}, "least_gap_within_one_spin_at_the_k_point_eV": 2.87, "energies_of_other_net_spins_above_it_unrelaxed_eV": {"3 μB": 4.52}}, "top_of_the_host's_phonon_bands_in_r²SCAN": "786 cm⁻¹, from the force constants of a perfect cell of 144 sites. Those lack the long-range field of the longest longitudinal optical waves, which may lie higher, or in a gap. Without that field a gap among the optical bands can also close, and a mode in it then isn't listed.", "local_modes": [{"r²SCAN_wavenumber_cm⁻¹": 1050, "degeneracy": 1, "lies": "34% above the host's phonon bands", "shares_of_its_kinetic_energy": {"C#1": 0.61, "O#2": 0.26, "O#3": 0.12}, "moves_for_a_longest_of_1": {"C#1": "0.05 -0.96 -0.29", "O#2": "0.23 0.51 0.04", "O#3": "-0.27 0.26 0.10"}, "changes_of_bonds_with_those_moves": {"C#1–O#2": 1.28, "C#1–O#3": 0.77, "C#1–Hf#4": -0.43, "C#1–Hf#5": -0.12, "C#1–Hf#6": 0.97}, "isotopes_in_r²SCAN": [{"change": "¹³C in place of ¹²C at C#1", "wavenumber_cm⁻¹": 1026, "shift_cm⁻¹": -24.8}, {"change": "¹⁸O in place of ¹⁶O at O#2", "wavenumber_cm⁻¹": 1036, "shift_cm⁻¹": -14.0}], "by_method_cm⁻¹": {"r²SCAN": 1050, "HSE06": 1101, "PBEsol": 1041, "RPBE": 1024}, "methods'_range_as_%_of_their_mean": 7.3}, {"r²SCAN_wavenumber_cm⁻¹": 973, "degeneracy": 1, "lies": "24% above the host's phonon bands", "motion": "C#1 moves to and fro between O#2 and O#3, lengthening one distance as it shortens the other: an asymmetric stretch.", "shares_of_its_kinetic_energy": {"C#1": 0.66, "O#3": 0.22, "O#2": 0.1}, "moves_for_a_longest_of_1": {"C#1": "1.00 0.03 0.05", "O#2": "-0.21 -0.26 0.01", "O#3": "-0.45 0.19 0.13"}, "changes_of_bonds_with_those_moves": {"C#1–O#2": -0.99, "C#1–O#3": 1.4, "C#1–Hf#4": 0.59, "C#1–Hf#5": -0.89, "C#1–Hf#6": 0.24}, "isotopes_in_r²SCAN": [{"change": "¹³C in place of ¹²C at C#1", "wavenumber_cm⁻¹": 949, "shift_cm⁻¹": -25.0}, {"change": "¹⁸O in place of ¹⁶O at O#3", "wavenumber_cm⁻¹": 961, "shift_cm⁻¹": -12.8}], "by_method_cm⁻¹": {"r²SCAN": 973, "HSE06": 1039, "PBEsol": 994, "RPBE": 965}, "methods'_range_as_%_of_their_mean": 7.4}], "light_atoms_in_r²SCAN": [{"atom": "C#1", "neighbours_Å": {"O#2": 1.397, "O#3": 1.403, "Hf#4": 2.248, "Hf#5": 2.347, "Hf#6": 2.745}, "principal_axes": [{"axis": "0.11 -0.95 -0.30", "force_constant_eV/Å²": 33.1, "own_wavenumber_cm⁻¹": 866, "quartiles_cm⁻¹": [460, 1050, 1050]}, {"axis": "0.99 0.08 0.14", "force_constant_eV/Å²": 29.3, "own_wavenumber_cm⁻¹": 815, "quartiles_cm⁻¹": [390, 970, 970]}, {"axis": "-0.11 -0.32 0.94", "force_constant_eV/Å²": 11.1, "own_wavenumber_cm⁻¹": 502, "quartiles_cm⁻¹": [440, 530, 560]}]}], "bonds_by_method_Å": {"mean from C#1 to O#2 and O#3": {"r²SCAN": 1.4, "HSE06": 1.386, "PBEsol": 1.394, "RPBE": 1.406}}, "host_crystal": {"primitive_cell_Å": ["0.0000 5.0301 0.0000", "0.0000 0.0000 5.0588", "5.2461 0.0000 0.0000"], "supercell_matrices": {"96 sites": [[0, 0, 2], [1, 2, 0], [-2, 0, 1]]}}, "run_times": ["r²SCAN relaxation, force constants and local modes, in VASP, in the small cell (96 atoms): 4,527 s on 32 vCPUs (Intel Xeon).", "HSE06 relaxation and displacements, in VASP, in the small cell (96 atoms): 9,337 s on 32 vCPUs (AMD EPYC).", "PBEsol relaxation and displacements, in VASP, in the small cell (96 atoms): 1,699 s on 32 vCPUs (Intel Xeon).", "RPBE relaxation and displacements, in VASP, in the small cell (96 atoms): 1,508 s on 32 vCPUs (AMD EPYC).", "r²SCAN single point at another spin, in VASP, in the small cell (96 atoms): 278 s on 32 vCPUs (AMD EPYC)."]}